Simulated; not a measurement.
{"formula": "Ni6Ge2Sb", "space_group": "P-62m", "property": "Bader charges", "method": {"name": "r²SCAN, with Bader's analysis of the density", "program": "our DFT code", "known_error": "In our tests on over 100 crystals, our DFT code's and VASP's mean charges of an element differed by 0.01 e in the median, and by about 0.3 e at most, in perchlorates, where our DFT code's match a calculation with all the electrons."}, "notes": ["Sites are numbered by element in the order of the structure's list, and are given only where an element's atoms differ by 0.05 e or more.", "A Bader charge is not an oxidation state: in a salt it's usually smaller, and in an alloy it also counts how the atoms share the space.", "Our own script averages the atoms' charges, and gives any maximum of the density on a bond between two like atoms of a non-metal or metalloid to those atoms.", "Electrons between the atoms, as in an electride, count as an atom's unless the density has a maximum there.", "The values leave out spin–orbit coupling."], "structure": {"cell": {"a": 6.651, "c": 2.956}, "sites": [["Ni", "3f", 0.3062, 0, 0], ["Ni", "3g", 0.6198, 0, 0.5], ["Ge", "2c", "1/3", "2/3", 0], ["Sb", "1b", 0, 0, 0.5]], "relaxed_in": "r²SCAN", "starting_structure": "a guess, made by putting other elements into another crystal's structure, and relaxing or resizing it with learned potentials"}, "values": {"mean_charges_e": {"Ni": -0.05, "Ge": 0.07, "Sb": 0.16}, "charges_of_unlike_sites_e": {"Ni1": -0.12, "Ni2": 0.02}, "mean_basin_volumes_Å3": {"Ni": 11.6, "Ge": 13.6, "Sb": 16.6}}, "ground_state": {"method": "r²SCAN", "program": "our DFT code", "energy_above_hull_meV_per_atom": 115, "magnetic_order": "none"}, "run_times": {"this_property": ["Our DFT code, r²SCAN single point with Bader charges (9 atoms, 1,088 k-points): 52 s on 4 vCPUs (Intel Xeon)."]}}